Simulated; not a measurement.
{"formula": "SrAuGa3", "space_group": "Cmcm", "property": "Bader charges", "method": {"name": "r²SCAN, with Bader's analysis of the density", "program": "our DFT code", "known_error": "In our tests on over 100 crystals, our DFT code's and VASP's mean charges of an element differed by 0.01 e in the median, and by about 0.3 e at most, in perchlorates, where our DFT code's match a calculation with all the electrons."}, "notes": ["Sites are numbered by element in the order of the structure's list, and are given only where an element's atoms differ by 0.05 e or more.", "A Bader charge is not an oxidation state: in a salt it's usually smaller, and in an alloy it also counts how the atoms share the space.", "Our own script averages the atoms' charges, and gives any maximum of the density on a bond between two like atoms of a non-metal or metalloid to those atoms.", "Electrons between the atoms, as in an electride, count as an atom's unless the density has a maximum there.", "The values leave out spin–orbit coupling."], "values": {"mean_charges_e": {"Sr": 1.41, "Au": -1.18, "Ga": -0.07}, "charges_of_unlike_sites_e": {"Ga1": -0.31, "Ga2": 0.05}, "mean_basin_volumes_Å3": {"Sr": 19.0, "Au": 27.8, "Ga": 19.5}}, "structure": {"cell": {"a": 6.303, "b": 10.867, "c": 6.143}, "sites": [["Sr", "4c", 0, 0.242, 0.25], ["Au", "4c", 0, 0.8782, 0.25], ["Ga", "4c", 0, 0.6421, 0.25], ["Ga", "8e", 0.2673, 0, 0]], "relaxed_in": "r²SCAN", "starting_structure": "a guess, made by putting other elements into another crystal's structure, and relaxing or resizing it with learned potentials"}, "ground_state": {"method": "r²SCAN", "program": "our DFT code", "energy_above_hull_meV_per_atom": 0, "magnetic_order": "none"}, "run_times": {"this_property": ["Our DFT code, r²SCAN single point with Bader charges (10 atoms, 448 k-points): 34 s on 4 vCPUs (AMD EPYC)."]}}